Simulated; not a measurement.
{"formula": "Tl2PtTe3O12", "space_group": "R-3m", "property": "effective masses", "method": {"name": "r²SCAN without spin–orbit coupling or phonons, as the bare bands' conductivity masses, averaged over each edge's carriers at 300 K", "program": "The DFT code and BoltzTraP2 26.3.1", "known_error": "We have no test on the edges of a gap that may lie between d levels, whose masses depend strongly on the functional."}, "notes": ["A carrier's mass is the harmonic mean over directions.", "The distance to the next band is the least at one k-point, among the states within 0.1 eV of the edge.", "Coordinates of k are in the reciprocal axes of the conventional cell.", "The remaining notes are on the crystal's structure and ground state.", "In our tests on compounds of Rh, Ir, Pd, Pt or Au with oxygen or a halogen, the gap in r²SCAN was typically 30 to 50% narrower than HSE06's, which may itself be too wide."], "structure": {"cell": {"a": 7.234, "c": 17.066}, "sites": [["Tl", "6c", 0, 0, 0.369], ["Pt", "3a", 0, 0, 0], ["Te", "9d", 0.5, 0, 0.5], ["O", "18h", 0.1302, 0.8698, 0.1887], ["O", "18h", 0.139, 0.861, 0.9425]], "relaxed_in": "r²SCAN", "starting_structure": "a guess, made by putting other elements into another crystal's structure, and relaxing or resizing it with learned potentials"}, "values": {"electron_mass_mₑ": 1.1, "electron_masses_by_direction_mₑ": {"in the ab plane": 0.95, "along c": 1.9}, "electron_density_of_states_mass_mₑ": 4.2, "effective_density_of_conduction_states_at_300_K_per_cm3": 2.2e+20, "conduction_bottom_at": "near k = (0.33, 0, 1.02)", "distance_to_the_next_conduction_band_eV": 0.7, "hole_mass_mₑ": 2.7, "hole_masses_by_direction_mₑ": {"in the ab plane": 3.6, "along c": 1.7}, "hole_density_of_states_mass_mₑ": 5.8, "effective_density_of_valence_states_at_300_K_per_cm3": 3.5e+20, "valence_top_at": "zone-boundary point k = (0.5, 0, 0.5)", "distance_to_the_next_valence_band_eV": 0.0}, "ground_state": {"method": "r²SCAN", "program": "dft", "energy_above_hull_meV_per_atom": 0, "magnetic_order": "none"}, "run_times": {"this_property": ["r²SCAN single point with band energies, 2 runs (18 atoms, 50 k-points): 5 s (bands at 1 k-point) and 25 s (bands at 32 k-points) on 4 vCPUs.", "r²SCAN single point with band energies, 4 runs (18 atoms, 50 k-points): from 9 s (bands at 193 k-points) to 16 s (bands at 320 k-points) on 16 vCPUs (AMD EPYC), summing to 53 s.", "BoltzTraP2, band interpolation and Boltzmann transport (18 atoms, 3 bands, 444 irreducible k-points): 4 s on 4 vCPUs (AMD EPYC).", "Together these used 16 vCPU-minutes."]}}